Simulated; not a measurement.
{"series": "Adsorption of compounds of Al on α-cristobalite SiO₂(101) with 4.9 Si–CH₃ per nm², beyond DFT", "what_changes": "the ligands", "about": "These values are gathered from the members' own records, and the series may have further members that aren't given here. A pair of members is compared in the methods that have both. The methods disagree on it if two put it in opposite orders, each by more than any stated margin, and it's otherwise too close to tell if one is within that margin. Signs are counted likewise. A percentage is null where the mean size is within the margin. Agreement between methods doesn't show that they're right.", "quantities": [{"quantity": "adsorption energy, in eV", "methods_and_checks": ["Plane-wave PAW DFT, with one adsorbate in a periodic slab's cell. A learned potential proposed the poses, r²SCAN+rVV10 relaxed the best, and the other functionals took its lowest structure, which they relaxed again on metals and left as it was elsewhere, so another form may be lower in them. Each value is for the lowest structure found in which the adsorbate stays whole, counted from the clean slab and the free adsorbate, and is negative for binding. A member that reacted in every start, or in effect in its lowest structure, is missing. Reactions weren't searched for and no barrier was calculated, so a member with no remark on a lower product may be only metastable too. Members can also differ in their cell, as each one's coverage shows, and unlike surfaces in their slab's thickness and in how fully they're ended. The methods beyond DFT are single points on r²SCAN+rVV10's structures. The RPA takes the whole slab and PBEsol's orbitals, and rSE adds renormalised single excitations. A CCSD(T)-corrected value is RPA+rSE's on the slab, or failing that r²SCAN+rVV10's, plus CCSD(T)'s difference from it on a capped cluster."], "members": [{"member": "AlCl3", "note": "0.6 per nm²; Al bonded to the surface's O at 1.93 Å; counted from the monomer, though its vapour can be largely dimers; in r²SCAN+rVV10 its class is unchecked against measurements; in CCSD(T) its class is unchecked against measurements", "CCSD(T)-corrected": -0.77, "RPA+rSE": -0.81, "RPA": -0.58, "r²SCAN+rVV10": -0.82, "rev-vdW-DF2": -0.63, "RPBE-D3": -0.6, "HSE06-D3": -0.9, "ωB97M-V": -0.91}, {"member": "AlMe2Cl", "note": "0.6 per nm²; Al bonded to the surface's O at 2.08 Å; counted from the monomer, though its vapour can be largely dimers; in r²SCAN+rVV10 its class is unchecked against measurements; in CCSD(T) its class is unchecked against measurements", "CCSD(T)-corrected": -0.38, "RPA+rSE": -0.45, "RPA": -0.2, "r²SCAN+rVV10": -0.45, "rev-vdW-DF2": -0.27, "RPBE-D3": -0.26, "HSE06-D3": -0.47, "ωB97M-V": -0.53}, {"member": "AlMe3", "note": "0.6 per nm²; no bond to the surface; counted from the monomer, though its vapour can be largely dimers; in r²SCAN+rVV10 its class is unchecked against measurements; in CCSD(T) its class is unchecked against measurements", "CCSD(T)-corrected": -0.37, "RPA+rSE": -0.38, "RPA": -0.26, "r²SCAN+rVV10": -0.42, "rev-vdW-DF2": -0.36, "RPBE-D3": -0.41, "HSE06-D3": -0.48, "ωB97M-V": -0.45}], "agreement": {"margin": 0.05, "all methods": {"on_each_member's_sign": {"agree": 3, "disagree": 0}, "on_each_pair's_order": {"agree": 2, "disagree": 1}}, "RPA+rSE against CCSD(T)-corrected": {"on_each_member's_sign": {"agree": 3, "disagree": 0}, "on_each_pair's_order": {"agree": 2, "disagree": 0, "too_close_to_tell": 1}, "mean_difference": -0.04, "mean_absolute_difference_as_percent_of_the_mean_size": 7.9, "mean_absolute_difference_in_changes_between_members_as_percent_of_their_mean_size": 15.0}, "RPA against CCSD(T)-corrected": {"on_each_member's_sign": {"agree": 3, "disagree": 0}, "on_each_pair's_order": {"agree": 2, "disagree": 0, "too_close_to_tell": 1}, "mean_difference": 0.16, "mean_absolute_difference_as_percent_of_the_mean_size": 31.6, "mean_absolute_difference_in_changes_between_members_as_percent_of_their_mean_size": 20.0}, "r²SCAN+rVV10 against CCSD(T)-corrected": {"on_each_member's_sign": {"agree": 3, "disagree": 0}, "on_each_pair's_order": {"agree": 2, "disagree": 0, "too_close_to_tell": 1}, "mean_difference": -0.0567, "mean_absolute_difference_as_percent_of_the_mean_size": 11.2, "mean_absolute_difference_in_changes_between_members_as_percent_of_their_mean_size": 5.0}, "rev-vdW-DF2 against CCSD(T)-corrected": {"on_each_member's_sign": {"agree": 3, "disagree": 0}, "on_each_pair's_order": {"agree": 2, "disagree": 0, "too_close_to_tell": 1}, "mean_difference": 0.0867, "mean_absolute_difference_as_percent_of_the_mean_size": 17.1, "mean_absolute_difference_in_changes_between_members_as_percent_of_their_mean_size": 32.5}, "RPBE-D3 against CCSD(T)-corrected": {"on_each_member's_sign": {"agree": 3, "disagree": 0}, "on_each_pair's_order": {"agree": 2, "disagree": 0, "too_close_to_tell": 1}, "mean_difference": 0.0833, "mean_absolute_difference_as_percent_of_the_mean_size": 21.7, "mean_absolute_difference_in_changes_between_members_as_percent_of_their_mean_size": 52.5}, "HSE06-D3 against CCSD(T)-corrected": {"on_each_member's_sign": {"agree": 3, "disagree": 0}, "on_each_pair's_order": {"agree": 2, "disagree": 0, "too_close_to_tell": 1}, "mean_difference": -0.11, "mean_absolute_difference_as_percent_of_the_mean_size": 21.7, "mean_absolute_difference_in_changes_between_members_as_percent_of_their_mean_size": 10.0}, "ωB97M-V against CCSD(T)-corrected": {"on_each_member's_sign": {"agree": 3, "disagree": 0}, "on_each_pair's_order": {"agree": 2, "disagree": 0, "too_close_to_tell": 1}, "mean_difference": -0.123, "mean_absolute_difference_as_percent_of_the_mean_size": 24.3, "mean_absolute_difference_in_changes_between_members_as_percent_of_their_mean_size": 17.5}}}]}